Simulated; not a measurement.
{"formula": "Nb5Al3B", "space_group": "P6_3/mcm", "property": "Bader charges", "method": {"name": "r²SCAN, with Bader's analysis of the density", "program": "our DFT code", "known_error": "In our tests on over 100 crystals, our DFT code's and VASP's mean charges of an element differed by 0.01 e in the median, and by about 0.3 e at most, in perchlorates, where our DFT code's match a calculation with all the electrons."}, "notes": ["Sites are numbered by element in the order of the structure's list, and are given only where an element's atoms differ by 0.05 e or more.", "A Bader charge is not an oxidation state: in a salt it's usually smaller, and in an alloy it also counts how the atoms share the space.", "Our own script averages the atoms' charges, and gives any maximum of the density on a bond between two like atoms of a non-metal or metalloid to those atoms.", "Electrons between the atoms, as in an electride, count as an atom's unless the density has a maximum there."], "structure": {"cell": {"a": 7.888, "c": 5.305}, "sites": [["Nb", "4d", "1/3", "2/3", 0], ["Nb", "6g", 0.2404, 0, 0.25], ["Al", "6g", 0.5972, 0, 0.25], ["B", "2b", 0, 0, 0]], "relaxed_in": "r²SCAN", "starting_structure": "a guess, made by putting other elements into another crystal's structure, and relaxing or resizing it with learned potentials"}, "values": {"mean_charges_e": {"Nb": 0.52, "Al": -0.38, "B": -1.44}, "charges_of_unlike_sites_e": {"Nb1": 0.1, "Nb2": 0.8}, "mean_basin_volumes_Å3": {"Nb": 16.7, "Al": 15.8, "B": 11.9}}, "ground_state": {"method": "r²SCAN", "program": "our DFT code", "energy_above_hull_meV_per_atom": 15, "magnetic_order": "none"}, "run_times": {"this_property": ["Our DFT code, r²SCAN single point with Bader charges (18 atoms, 490 k-points): 14 s on 16 vCPUs (AMD EPYC)."]}}